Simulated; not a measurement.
{"material": "F-43m AlSb(110) on F-43m GaSb(110)", "family": "junctions of semiconductors and insulators", "design": {"substrate": "GaSb", "film": "AlSb", "fit": 1}, "method": "One abrupt interface between two stoichiometric slabs in vacuum, at 0 K, with the film strained to the substrate. Indices are on the axes of each space group's standard setting. Each crystal was relaxed beforehand in r²SCAN+rVV10 in VASP. The learned potential PET-MAD ranked its faces and endings, and with D3 chose the arrangement, and but for magnetic metals and some other magnets set the film's thinning and inner displacements and each slab's far face, which DFT holds as they are. r²SCAN+rVV10 in our DFT code (PAW, 480 eV, dipole correction) relaxed up to 6 Å on each side of the interface, and the same atoms of each slab alone, for up to three pairs of endings. The values are those of the pair with the highest work of separation less the cost of its two cuts, which is the potential's less what the bare slabs gain in DFT. Band edges are those of the unstrained bulk crystals in HSE06, plus any spin–orbit shift from r²SCAN in VASP, lined up by the atoms' potentials in each slab's middle, and followed to the interface along any field there.", "check_against_measurements": {"summary": "The valence offsets were compared with published measurements on 103 pairs, whatever face was measured, and the conduction offsets on 40, many of them derived from measured gaps. They were 0.91 and 0.93 eV off (root mean square). Half of the valence offsets were within 0.38 eV, but 19 missed by over 1 eV, and the worst by 3.9 eV. Sorted afterwards, those with a face that is said to be made neutral by a partly filled plane, or with a warning of a field, did no better than predicting no change, and those with a gap of over 6 eV were about 1.2 eV off. The work and the dipole are unchecked. About a fifth of the library was added after this comparison: most of its magnets, ordered alloys and semimetals, every crystal of over 24 atoms, and those with Pr, Nd or a noble gas.", "properties": {"valence offset": {"bar": "missed, with a mean error in a change of 0.92 eV, against a bar of 0.35 and 1.76 for predicting no change", "least_change_taken_as_resolved": "0.95 eV"}, "conduction offset": {"bar": "missed, with a mean error in a change of 0.70 eV, against a bar of 0.35 and 1.42 for predicting no change", "least_change_taken_as_resolved": "0.95 eV"}}}, "known_limit": "Our DFT code often warns that a k-mesh, which is shifted off Γ, lacks the crystal's symmetry. For 107 bulk crystals with that warning, the HSE06 gaps were within 0.1 eV of VASP's. Its effect on the slabs is untested.", "warnings": ["Nothing tests how far the two crystals would react in time, or whether this interface could be grown. Other faces, endings or oxygen contents can give very different values."], "substrate": {"formula": "GaSb", "space_group": "F-43m", "lattice_lengths_A": [6.11, 6.11, 6.11], "face": "(110)", "cells_in_the_ending": 1, "outer_planes_before_relaxing": "GaSb, GaSb at 2.2 Å", "on_the_relaxed_bare_face": "each element's outermost atom lies at a depth of 0.0 Å for Sb and 0.8 Å for Ga", "hse06_gap_eV": 0.61, "r2scan_rvv10_gap_without_spin_orbit_coupling_eV": 0.49, "spin_orbit_coupling_included": true, "bare_ionisation_energy_eV": 4.57, "bare_electron_affinity_eV": 3.95}, "film": {"formula": "AlSb", "space_group": "F-43m", "lattice_lengths_A": [6.165, 6.165, 6.165], "face": "(110)", "cells_in_the_ending": 1, "outer_planes_before_relaxing": "AlSb, AlSb at 2.2 Å", "on_the_relaxed_bare_face": "each element's outermost atom lies at a depth of 0.0 Å for Sb and 0.8 Å for Al", "note": "The lattice lengths are the unstrained crystal's, and the bare levels the strained film's.", "hse06_gap_eV": 1.55, "r2scan_rvv10_gap_without_spin_orbit_coupling_eV": 1.45, "spin_orbit_coupling_included": true, "bare_ionisation_energy_eV": 5.02, "bare_electron_affinity_eV": 3.46}, "fit": "1 cell of AlSb(110) on 1 of GaSb(110), with [1-10] along [1-10], in 26.4 Å² and 44 atoms; the film is strained by −0.9% and −0.9% in the plane and +0.7% along its normal", "values": {"valence_offset_eV": -0.49, "conduction_offset_eV": 0.45, "work_of_separation_J_per_m2": 1.45, "shortest_distance_across_A": 2.65, "interface_dipole_eV": -0.04, "alignment": "straddling (type I), with the lower conduction edge in GaSb and the higher valence edge in GaSb"}, "standard_errors": {}, "definitions": {"valence_offset_eV": "The film's valence edge less the substrate's.", "conduction_offset_eV": "The film's conduction edge less the substrate's.", "work_of_separation_J_per_m2": "The energy to part the interface into two relaxed slabs, with the film still strained.", "shortest_distance_across_A": "The shortest distance between an atom of the substrate and one of the film.", "interface_dipole_eV": "How far joining raises the film's levels against the substrate's, from where a common vacuum level puts them."}, "search": ["the learned potential PET-MAD, with D3's dispersion, relaxed 32 placings, and has a work of separation of 1.47 J/m² for this one", "GaSb ends, before relaxing and in one cell of its face, in GaSb, GaSb at 2.2 Å", "AlSb ends, before relaxing and in one cell of its face, in AlSb, AlSb at 2.2 Å"], "other_endings": [], "bonding": "shortest distance across 2.65 Å (Sb–Ga, the film's atom first); contacts within 1.17 times their covalent radii and 0.7 Å of both atoms' shortest: Sb–Ga 3.8 per nm² at 2.65 Å, Al–Sb 3.8 per nm² at 2.66 Å", "structure": {"cell_A": [[4.32, 0.0, 0.0], [0.0, 6.11, 0.0], [0.0, 0.0, 60.48]], "symbols": "Ga Sb Ga Sb Ga Sb Ga Sb Ga Sb Ga Sb Ga Sb Ga Sb Ga Sb Ga Sb Ga Sb Al Sb Al Sb Al Sb Al Sb Al Sb Al Sb Al Sb Al Sb Al Sb Al Sb Al Sb", "substrate_atoms": 22, "positions_from_the_learned_potential_A": [[4.31, 0.46, 7.92], [2.15, 1.74, 7.14], [2.16, 3.03, 9.47], [0.0, 4.57, 9.6], [0.0, 0.01, 11.74], [2.16, 1.55, 11.71], [2.16, 3.05, 13.89], [0.0, 4.58, 13.89], [0.0, 0.0, 16.05], [2.16, 1.53, 16.05], [2.16, 3.05, 18.21], [0.0, 4.58, 18.21], [0.0, 0.0, 20.37], [2.16, 1.53, 20.37], [2.16, 3.05, 22.53], [0.0, 4.58, 22.53], [4.32, 6.11, 24.69], [2.16, 1.53, 24.69], [2.15, 3.05, 26.85], [4.31, 4.58, 26.84], [4.31, 0.01, 29.0], [2.15, 1.53, 29.01], [2.14, 3.56, 52.53], [4.3, 4.82, 53.34], [4.3, 6.09, 50.99], [2.14, 1.54, 50.84], [2.14, 3.09, 48.67], [4.3, 4.64, 48.72], [4.3, 0.01, 46.51], [2.14, 1.56, 46.51], [2.14, 3.07, 44.31], [4.3, 4.61, 44.31], [4.3, 0.01, 42.12], [2.14, 1.56, 42.12], [2.14, 3.07, 39.92], [4.3, 4.61, 39.92], [4.3, 0.01, 37.73], [2.14, 1.56, 37.73], [2.14, 3.07, 35.54], [4.3, 4.61, 35.54], [4.3, 0.02, 33.36], [2.14, 1.55, 33.36], [2.14, 3.07, 31.18], [4.3, 4.6, 31.17]], "relaxed_positions_A": [[4.31, 0.46, 7.92], [2.15, 1.74, 7.14], [2.16, 3.03, 9.47], [0.0, 4.57, 9.6], [0.0, 0.01, 11.74], [2.16, 1.55, 11.71], [2.16, 3.05, 13.89], [0.0, 4.58, 13.89], [0.0, 0.0, 16.05], [2.16, 1.53, 16.05], [2.16, 3.05, 18.21], [0.0, 4.58, 18.21], [0.0, 0.0, 20.37], [2.16, 1.53, 20.37], [2.16, 3.05, 22.53], [0.0, 4.58, 22.53], [4.32, 6.11, 24.69], [2.16, 1.53, 24.69], [2.15, 3.05, 26.85], [4.31, 4.58, 26.84], [4.31, 0.01, 29.0], [2.15, 1.53, 29.01], [2.14, 3.56, 52.53], [4.3, 4.82, 53.34], [4.3, 6.09, 50.99], [2.14, 1.54, 50.84], [2.14, 3.09, 48.67], [4.3, 4.64, 48.72], [4.3, 0.01, 46.51], [2.14, 1.56, 46.51], [2.14, 3.07, 44.31], [4.3, 4.61, 44.31], [4.3, 0.01, 42.12], [2.14, 1.56, 42.12], [2.14, 3.07, 39.92], [4.3, 4.61, 39.92], [4.3, 0.01, 37.73], [2.14, 1.56, 37.73], [2.14, 3.07, 35.54], [4.3, 4.61, 35.54], [4.3, 0.02, 33.36], [2.14, 1.55, 33.36], [2.14, 3.07, 31.18], [4.3, 4.6, 31.17]], "largest_force_eV_per_A": 0.056}, "run_times": ["structure search with the learned potential PET-MAD and D3 (44 atoms): 112 s on 16 vCPUs (AMD EPYC).", "r²SCAN+rVV10 potentials and edges of a bulk crystal in our DFT code, 2 runs (2 atoms): 4 to 8 s each on 16 vCPUs (AMD EPYC).", "HSE06 band edges of a bulk crystal in our DFT code, 2 runs (2 atoms): 8 to 15 s each on 16 vCPUs (AMD EPYC).", "r²SCAN+rVV10 relaxation of a slab in our DFT code, 3 runs (22 to 44 atoms): 17 to 38 s each on 16 vCPUs (AMD EPYC).", "r²SCAN+rVV10 single point of a slab in our DFT code, 3 runs (22 to 44 atoms): 10 to 38 s each on 16 vCPUs (AMD EPYC)."]}